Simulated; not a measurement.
{"formula": "Fr2RbPbF6", "space_group": "Fm-3m", "property": "effective masses", "method": {"name": "r²SCAN without spin–orbit coupling or phonons, as the bare bands' conductivity masses, averaged over each edge's carriers at 300 K", "program": "The DFT code and BoltzTraP2 26.3.1"}, "notes": ["The distance to the next band is the least at one k-point, among the states within 0.1 eV of the edge.", "The masses are averaged over magnetic domains.", "The moments are held in their order, which a real crystal may have lost at 300 K. Another order, even of nearly the same energy, can halve or double a heavy mass.", "The remaining notes are on the crystal's structure and ground state.", "Nearly all the compounds of Fr from which the hull is built are copies of like elements' compounds, so a missing competing phase is likelier than usual.", "r²SCAN can choose the wrong magnetic order, or give one to a crystal that really has none."], "caution": "Some of these results are doubtful; see the notes after them.", "structure": {"cell": {"a": 9.797}, "sites": [["Fr", "8c", 0.25, 0.25, 0.25], ["Rb", "4a", 0, 0, 0], ["Pb", "4b", 0.5, 0.5, 0.5], ["F", "24e", 0.2718, 0, 0]], "relaxed_in": "r²SCAN", "starting_structure": "a guess, made by putting other elements into another crystal's structure, with its cell estimated from like compounds, by learned potentials and a fit to DFT's volumes"}, "values": {"electron_mass_mₑ": 8.9, "electron_density_of_states_mass_mₑ": 4.6, "effective_density_of_conduction_states_at_300_K_per_cm3": 2.5e+20, "distance_to_the_next_conduction_band_of_its_spin_eV": 4.08, "hole_mass_mₑ": 24, "hole_density_of_states_mass_mₑ": 17, "effective_density_of_valence_states_at_300_K_per_cm3": 1.7e+21, "distance_to_the_next_valence_band_of_its_spin_eV": 2.92}, "ground_state": {"method": "r²SCAN", "program": "dft", "energy_above_hull_meV_per_atom": 30, "magnetic_order": "antiferromagnetic", "kind_of_order_is_decided_in_this_method": false}, "notes_on_the_results": {"notes": ["The gap of these bands, 0.56 eV, is well under HSE06's, 1.43, so their edges may be other states than the real ones, or have other shapes.", "The magnetic cell is twice as large as the crystal's primitive cell. That folds the bands, so the next band can be the same one, brought from another wavevector.", "The remaining notes are on the crystal's structure and ground state.", "The magnetic order is undecided, since the lowest states are too close to rank with confidence.", "The gap depends on the order: in r²SCAN and on the same k-points, another state, with a net moment of 1.0 μB per formula unit, has a gap that is 0.35 eV narrower.", "Where a spin is spread over several atoms, as here, the gap in r²SCAN was typically about half of HSE06's in our tests.", "By the formula's charges, its Pb has a partly filled s shell, so in the real crystal those ions may split into two valences, and have no moments. In our tests the lowest forms of BaBiO₃, SrBiO₃ and BiO₂ had two Bi sites and no moments."], "on_the_method": {"known_error": "We have no test on magnets or on bands as narrow as its electrons' and holes', whose masses depend strongly on the functional, and whose real carriers often hop as small polarons."}}, "run_times": {"this_property": ["r²SCAN single point with band energies, 5 runs (20 atoms, 108 k-points, spin-polarised): from 11 s (bands at 1 k-point) to 89 s (bands at 320 k-points) on 16 vCPUs (AMD EPYC), summing to 3.7 min.", "BoltzTraP2, band interpolation and Boltzmann transport (20 atoms, 4 bands, 82 irreducible k-points): 2 s on 4 vCPUs (AMD EPYC).", "Together these used 59 vCPU-minutes."]}}